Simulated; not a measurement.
{"material": "amorphous Si₈₅Al₁₅ oxynitride with 30% N", "family": "silicate, aluminate and oxynitride glasses", "design": {"Al": 15, "Mg": 0, "Sr": 0, "La": 0, "Y": 0, "Sc": 0, "Ta": 0, "Ti": 0, "nitrogen": 30}, "nominal_atomic_percent": {"Si": 31.79, "Al": 5.61, "O": 43.82, "N": 18.78}, "method": "One small cell of this glass, which a learned potential quenched from the melt. r²SCAN in the DFT code relaxed the atoms without spin, in a cell whose volume the potential had set, and HSE06 was run on the result. A gap lies between a cell's highest filled and lowest empty levels at Γ, so tail and defect states count. The formation energy is from the elements' crystals and O₂ and N₂ molecules, with no correction. The quench is many orders of magnitude faster than any real melt's, and the glass has no hydrogen or pores, so a deposited film may be denser or lighter. This composition may crystallise, unmix or lose nitrogen when it is really melted.", "check_against_measurements": "None of these values has been checked against measurements.", "atoms_in_the_cell": {"Al": 4, "N": 16, "O": 36, "Si": 27}, "shows_crystalline_order": false, "formation_energy_ev_per_atom": -2.297, "r2scan_gap_ev": 4.598, "hse06_gap_ev": 5.569, "relaxation": {"converged": true, "steps": 5, "energy_change_ev": -0.079, "largest_force_left_ev_per_angstrom": 0.041}, "structure_from_the_learned_potential": {"cubic_cell_side_angstrom": 10.241, "positions_angstrom": {"Al": [[0.39, 5.934, 7.554], [10.013, 3.521, 6.211], [3.596, 6.967, 9.964], [8.218, 1.517, 6.971]], "N": [[1.16, 3.846, 0.064], [4.755, 2.162, 2.836], [7.12, 9.491, 9.403], [3.129, 5.853, 5.888], [2.164, 8.054, 3.899], [1.376, 4.29, 7.47], [7.942, 7.287, 7.733], [9.431, 2.801, 7.978], [6.741, 2.376, 7.693], [7.576, 4.939, 8.499], [2.647, 7.653, 1.117], [3.382, 1.978, 0.345], [10.028, 6.111, 9.301], [4.711, 9.964, 4.41], [7.753, 2.423, 10.237], [4.99, 4.884, 3.792]], "O": [[3.038, 3.381, 4.664], [5.228, 7.347, 4.813], [1.622, 1.756, 8.582], [9.091, 8.409, 2.611], [9.545, 0.647, 3.478], [3.489, 10.114, 1.918], [5.1, 2.084, 5.648], [3.691, 4.25, 1.457], [2.953, 8.855, 6.024], [6.099, 9.042, 6.739], [7.271, 6.463, 3.351], [8.45, 10.077, 7.147], [9.287, 5.213, 6.426], [6.751, 5.461, 5.769], [0.873, 9.751, 1.518], [2.25, 0.792, 4.375], [4.236, 3.816, 7.431], [8.429, 2.91, 2.784], [7.245, 8.84, 4.385], [7.655, 7.014, 0.228], [8.918, 4.644, 0.938], [2.431, 5.585, 3.323], [6.382, 4.085, 1.62], [3.158, 5.963, 8.65], [2.679, 9.816, 9.677], [1.766, 2.641, 2.459], [5.812, 0.732, 0.796], [6.944, 1.153, 4.015], [0.658, 6.15, 1.763], [5.155, 7.62, 9.937], [8.636, 2.334, 5.459], [4.186, 1.27, 8.052], [0.958, 7.192, 6.534], [0.607, 2.922, 4.831], [8.571, 0.268, 1.124], [6.542, 8.555, 1.827]], "Si": [[3.387, 4.948, 4.457], [7.805, 3.25, 8.707], [7.423, 8.969, 7.738], [7.557, 8.04, 3.005], [1.947, 6.918, 2.525], [7.775, 5.735, 6.956], [2.373, 9.337, 0.997], [3.041, 4.937, 7.376], [7.323, 0.704, 0.163], [5.086, 2.402, 7.241], [0.149, 5.244, 0.512], [5.793, 8.845, 5.145], [4.993, 3.853, 2.416], [9.631, 9.889, 2.177], [7.88, 3.487, 1.369], [8.434, 1.762, 3.917], [0.804, 3.159, 8.69], [2.266, 7.401, 5.611], [5.339, 1.322, 4.248], [4.411, 1.16, 1.474], [2.437, 3.217, 1.085], [3.001, 1.116, 9.156], [1.897, 2.377, 4.076], [8.342, 6.353, 9.194], [6.084, 6.024, 4.389], [6.539, 8.208, 0.224], [3.0, 9.567, 4.509]]}}, "structure_relaxed_by_dft": {"cubic_cell_side_angstrom": 10.241, "positions_angstrom": {"Al": [[0.366, 5.951, 7.565], [10.012, 3.543, 6.202], [3.584, 6.991, 9.936], [8.251, 1.52, 6.983]], "N": [[1.173, 3.852, 0.067], [4.756, 2.148, 2.841], [7.117, 9.487, 9.396], [3.112, 5.869, 5.873], [2.144, 8.049, 3.922], [1.362, 4.307, 7.454], [7.973, 7.293, 7.744], [9.428, 2.826, 7.981], [6.747, 2.369, 7.68], [7.543, 4.948, 8.51], [2.633, 7.661, 1.104], [3.38, 1.963, 0.343], [10.016, 6.084, 9.318], [4.706, 9.944, 4.431], [7.745, 2.426, 10.225], [5.002, 4.89, 3.781]], "O": [[3.044, 3.406, 4.642], [5.243, 7.339, 4.807], [1.641, 1.786, 8.564], [9.092, 8.399, 2.572], [9.527, 0.609, 3.501], [3.506, 10.094, 1.899], [5.094, 2.079, 5.652], [3.705, 4.235, 1.466], [2.93, 8.862, 6.047], [6.139, 9.033, 6.723], [7.276, 6.464, 3.328], [8.478, 10.084, 7.155], [9.277, 5.219, 6.442], [6.762, 5.464, 5.762], [0.874, 9.778, 1.529], [2.259, 0.8, 4.378], [4.22, 3.809, 7.441], [8.414, 2.866, 2.778], [7.25, 8.825, 4.363], [7.642, 7.01, 0.239], [8.915, 4.636, 0.958], [2.475, 5.599, 3.285], [6.388, 4.067, 1.623], [3.138, 5.961, 8.646], [2.665, 9.82, 9.66], [1.775, 2.631, 2.462], [5.821, 0.738, 0.814], [6.934, 1.141, 4.038], [0.652, 6.144, 1.781], [5.147, 7.626, 9.918], [8.638, 2.335, 5.458], [4.2, 1.254, 8.056], [0.953, 7.21, 6.563], [0.624, 2.927, 4.837], [8.555, 0.282, 1.144], [6.53, 8.553, 1.817]], "Si": [[3.398, 4.968, 4.447], [7.792, 3.258, 8.7], [7.451, 8.977, 7.735], [7.561, 8.04, 2.979], [1.945, 6.929, 2.524], [7.764, 5.744, 6.966], [2.368, 9.345, 0.981], [3.031, 4.941, 7.365], [7.32, 0.703, 0.163], [5.083, 2.399, 7.241], [0.148, 5.235, 0.53], [5.813, 8.828, 5.143], [5.001, 3.838, 2.425], [9.623, 9.889, 2.175], [7.883, 3.466, 1.372], [8.429, 1.736, 3.93], [0.813, 3.179, 8.686], [2.238, 7.418, 5.627], [5.331, 1.307, 4.257], [4.409, 1.152, 1.477], [2.446, 3.205, 1.085], [3.002, 1.122, 9.144], [1.909, 2.385, 4.074], [8.332, 6.35, 9.207], [6.104, 6.024, 4.378], [6.531, 8.208, 0.218], [2.991, 9.571, 4.542]]}}, "run_times": ["a learned potential's quench at 7 K/ps in LAMMPS, 4 melts to a run, 4 runs (396 to 401 atoms): 4,675 to 6,516 s each on 4 vCPUs (AMD EPYC).", "a learned potential's quench of 6 small cells in LAMMPS (80 atoms): 333 s on 4 vCPUs (AMD EPYC).", "r²SCAN relaxation, 6 runs (78 to 83 atoms): 15 to 70 s each on 16 vCPUs (AMD EPYC, Intel Xeon).", "r²SCAN single point, 6 runs (78 to 83 atoms): 7 to 10 s each on 16 vCPUs (AMD EPYC).", "HSE06 single point, 6 runs (78 to 83 atoms): 11 to 20 s each on 16 vCPUs (AMD EPYC)."]}